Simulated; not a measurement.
{"series": "Adsorption of ZrCl4 on bixbyite Y₂O₃(111)", "what_changes": "how the surface is ended", "about": "These values are gathered from the members' own records, and the series may have further members that aren't given here. A pair of members is compared in the methods that have both. The methods disagree on it if two put it in opposite orders, each by more than any stated margin, and it's otherwise too close to tell if one is within that margin. Signs are counted likewise. A percentage is null where the mean size is within the margin. Agreement between methods doesn't show that they're right.", "quantities": [{"quantity": "adsorption energy, in eV", "methods_and_checks": ["Plane-wave PAW DFT, with one adsorbate in a periodic slab's cell. A learned potential proposed the poses, r²SCAN+rVV10 relaxed the best, and the other functionals took its lowest structure, which they relaxed again on metals and left as it was elsewhere, so another form may be lower in them. Each value is for the lowest structure found in which the adsorbate stays whole, counted from the clean slab and the free adsorbate, and is negative for binding. A member that reacted in every start, or in effect in its lowest structure, is missing. Reactions weren't searched for and no barrier was calculated, so a member with no remark on a lower product may be only metastable too. Members can also differ in their cell, as each one's coverage shows, and unlike surfaces in their slab's thickness and in how fully they're ended."], "members": [{"member": "bare bixbyite Y₂O₃(111)", "note": "0.5 per nm²; Zr bonded to the surface's O at 1.88 Å; its class is unchecked against measurements", "r²SCAN+rVV10": -3.91, "rev-vdW-DF2": -3.46, "RPBE-D3": -3.33, "HSE06-D3": -4.2, "ωB97M-V": -4.09}, {"member": "fluorinated bixbyite Y₂O₃(111), with 3.1 bridging F per nm²", "note": "0.5 per nm²; Zr bonded to the surface's O at 2.05 Å, with 1 Zr–Cl bond much stretched; the search also met a lower product of a reaction, at -3.70 eV in r²SCAN+rVV10; its class is unchecked against measurements; its own record has a doubt", "r²SCAN+rVV10": -3.25, "rev-vdW-DF2": -2.67, "RPBE-D3": -2.25, "HSE06-D3": -3.48, "ωB97M-V": -3.41}, {"member": "fluorinated bixbyite Y₂O₃(111), with 9.3 F per nm²", "note": "0.5 per nm²; Zr bonded to the surface's O at 1.92 Å; its class is unchecked against measurements", "r²SCAN+rVV10": -2.71, "rev-vdW-DF2": -2.21, "RPBE-D3": -1.88, "HSE06-D3": -2.91, "ωB97M-V": -2.86}, {"member": "hydroxylated bixbyite Y₂O₃(111), with 3.1 bridging OH per nm²", "note": "0.5 per nm²; Zr bonded to the surface's O at 2.02 Å, hydrogen-bonded, with 3 Y–O bonds of the slab opened; the search also met a lower product of a reaction, at -5.35 eV in r²SCAN+rVV10; its class is unchecked against measurements", "r²SCAN+rVV10": -3.56, "rev-vdW-DF2": -3.04, "RPBE-D3": -2.76, "HSE06-D3": -3.9, "ωB97M-V": -3.71}], "agreement": {"margin": 0.05, "all methods": {"on_each_member's_sign": {"agree": 4, "disagree": 0}, "on_each_pair's_order": {"agree": 6, "disagree": 0}}, "rev-vdW-DF2 against r²SCAN+rVV10": {"on_each_member's_sign": {"agree": 4, "disagree": 0}, "on_each_pair's_order": {"agree": 6, "disagree": 0}, "mean_difference": 0.513, "mean_absolute_difference_as_percent_of_the_mean_size": 15.3, "mean_absolute_difference_in_changes_between_members_as_percent_of_their_mean_size": 10.5}, "RPBE-D3 against r²SCAN+rVV10": {"on_each_member's_sign": {"agree": 4, "disagree": 0}, "on_each_pair's_order": {"agree": 6, "disagree": 0}, "mean_difference": 0.803, "mean_absolute_difference_as_percent_of_the_mean_size": 23.9, "mean_absolute_difference_in_changes_between_members_as_percent_of_their_mean_size": 33.0}, "HSE06-D3 against r²SCAN+rVV10": {"on_each_member's_sign": {"agree": 4, "disagree": 0}, "on_each_pair's_order": {"agree": 6, "disagree": 0}, "mean_difference": -0.265, "mean_absolute_difference_as_percent_of_the_mean_size": 7.9, "mean_absolute_difference_in_changes_between_members_as_percent_of_their_mean_size": 12.3}, "ωB97M-V against r²SCAN+rVV10": {"on_each_member's_sign": {"agree": 4, "disagree": 0}, "on_each_pair's_order": {"agree": 6, "disagree": 0}, "mean_difference": -0.16, "mean_absolute_difference_as_percent_of_the_mean_size": 4.8, "mean_absolute_difference_in_changes_between_members_as_percent_of_their_mean_size": 2.6}}}]}